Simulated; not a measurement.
{"material": "amorphous Al₇₁La₂₄Si₅ oxide", "family": "silicate, aluminate and oxynitride glasses", "design": {"Al": 71, "Mg": 0, "Sr": 0, "La": 24, "Y": 0, "Sc": 0, "Ta": 0, "Ti": 0, "nitrogen": 0}, "nominal_atomic_percent": {"Al": 28.12, "La": 9.51, "Si": 1.98, "O": 60.4}, "method": "One small cell of this glass, which a learned potential quenched from the melt. r²SCAN in the DFT code relaxed the atoms without spin, in a cell whose volume the potential had set, and HSE06 was run on the result. A gap lies between a cell's highest filled and lowest empty levels at Γ, so tail and defect states count. The formation energy is from the elements' crystals and O₂ and N₂ molecules, with no correction. The quench is many orders of magnitude faster than any real melt's, and the glass has no hydrogen or pores, so a deposited film may be denser or lighter. This composition may crystallise or unmix when it is really melted.", "check_against_measurements": "None of these values has been checked against measurements.", "atoms_in_the_cell": {"Al": 23, "La": 7, "O": 49, "Si": 2}, "shows_crystalline_order": false, "formation_energy_ev_per_atom": -3.275, "r2scan_gap_ev": 4.365, "hse06_gap_ev": 5.464, "relaxation": {"converged": true, "steps": 6, "energy_change_ev": -0.07, "largest_force_left_ev_per_angstrom": 0.047}, "structure_from_the_learned_potential": {"cubic_cell_side_angstrom": 10.201, "positions_angstrom": {"Al": [[1.405, 2.526, 7.006], [7.417, 9.284, 5.584], [0.951, 0.621, 2.243], [1.321, 5.774, 10.077], [5.466, 9.16, 1.103], [9.054, 0.656, 4.063], [4.854, 4.073, 10.131], [1.627, 2.983, 3.957], [7.373, 6.01, 5.43], [7.315, 9.785, 8.712], [9.772, 7.739, 8.76], [6.604, 1.301, 3.247], [4.581, 6.484, 4.612], [1.807, 2.803, 10.141], [3.245, 9.777, 4.776], [6.348, 6.036, 2.237], [7.247, 2.201, 0.068], [3.377, 4.688, 2.014], [5.27, 4.703, 7.099], [0.462, 5.445, 7.234], [3.918, 1.434, 2.37], [0.4, 9.769, 6.426], [4.211, 2.25, 5.369]], "La": [[4.439, 1.068, 8.35], [7.496, 5.769, 9.229], [2.311, 7.674, 2.727], [2.79, 7.692, 7.173], [9.324, 3.659, 1.757], [8.836, 8.054, 1.731], [8.297, 2.427, 6.861]], "O": [[9.662, 9.955, 2.666], [1.384, 9.426, 1.085], [3.264, 1.013, 0.617], [5.588, 2.533, 9.84], [8.041, 3.714, 9.84], [7.991, 1.148, 9.097], [2.289, 2.315, 8.489], [6.997, 4.87, 6.757], [3.989, 8.171, 4.576], [5.187, 4.929, 1.467], [5.2, 5.129, 8.804], [2.946, 3.019, 2.767], [9.173, 9.705, 5.447], [7.512, 2.034, 1.812], [0.258, 1.241, 6.832], [8.248, 8.411, 9.302], [4.977, 3.019, 6.729], [7.224, 9.941, 3.931], [4.367, 5.943, 6.257], [1.033, 6.167, 5.714], [3.788, 8.627, 1.036], [0.13, 7.001, 3.307], [0.784, 1.918, 1.079], [6.916, 10.192, 7.029], [0.641, 4.19, 0.003], [4.039, 0.586, 5.933], [7.171, 7.633, 5.913], [3.522, 5.725, 3.47], [7.958, 5.696, 1.619], [9.28, 6.277, 7.884], [2.937, 9.416, 8.888], [1.791, 9.22, 5.53], [0.554, 8.661, 7.738], [2.408, 6.003, 1.206], [6.195, 5.985, 4.019], [0.759, 4.47, 3.626], [1.745, 5.981, 8.36], [5.837, 9.66, 9.65], [7.964, 2.02, 4.532], [2.452, 2.769, 5.52], [0.165, 3.769, 7.006], [5.05, 2.062, 3.831], [6.334, 7.733, 1.66], [8.852, 5.387, 4.802], [2.715, 0.307, 3.214], [0.094, 7.048, 0.095], [3.239, 3.743, 0.391], [0.421, 1.719, 3.714], [5.406, 0.416, 2.092]], "Si": [[2.772, 9.667, 0.273], [0.141, 5.79, 4.393]]}}, "structure_relaxed_by_dft": {"cubic_cell_side_angstrom": 10.201, "positions_angstrom": {"Al": [[1.396, 2.534, 7.001], [7.437, 9.269, 5.575], [0.949, 0.625, 2.232], [1.288, 5.768, 10.079], [5.462, 9.151, 1.089], [9.072, 0.638, 4.068], [4.837, 4.073, 10.13], [1.641, 2.973, 3.964], [7.381, 6.015, 5.441], [7.328, 9.819, 8.7], [9.762, 7.749, 8.748], [6.616, 1.275, 3.249], [4.579, 6.481, 4.618], [1.782, 2.815, 10.129], [3.263, 9.776, 4.782], [6.349, 6.039, 2.244], [7.231, 2.215, 0.081], [3.368, 4.694, 2.015], [5.27, 4.693, 7.093], [0.44, 5.456, 7.228], [3.928, 1.42, 2.375], [0.409, 9.768, 6.424], [4.231, 2.234, 5.385]], "La": [[4.438, 1.074, 8.376], [7.489, 5.791, 9.264], [2.301, 7.692, 2.722], [2.768, 7.677, 7.151], [9.318, 3.66, 1.801], [8.822, 8.058, 1.738], [8.268, 2.442, 6.834]], "O": [[9.685, 9.933, 2.673], [1.386, 9.441, 1.055], [3.297, 0.999, 0.61], [5.56, 2.521, 9.872], [7.999, 3.749, 9.884], [7.958, 1.205, 9.065], [2.29, 2.339, 8.477], [6.993, 4.853, 6.738], [3.978, 8.156, 4.6], [5.181, 4.94, 1.459], [5.221, 5.113, 8.798], [2.958, 3.022, 2.766], [9.189, 9.676, 5.443], [7.533, 2.009, 1.817], [0.26, 1.243, 6.822], [8.263, 8.457, 9.304], [5.003, 2.998, 6.745], [7.258, 9.915, 3.911], [4.359, 5.931, 6.258], [1.032, 6.185, 5.714], [3.789, 8.614, 1.028], [0.13, 6.988, 3.301], [0.783, 1.933, 1.083], [6.943, 0.007, 7.007], [0.603, 4.187, 10.181], [4.058, 0.571, 5.952], [7.15, 7.629, 5.943], [3.526, 5.75, 3.456], [7.968, 5.705, 1.661], [9.254, 6.293, 7.864], [2.96, 9.412, 8.88], [1.805, 9.222, 5.534], [0.569, 8.653, 7.735], [2.358, 5.983, 1.228], [6.192, 5.994, 4.026], [0.766, 4.46, 3.652], [1.732, 5.978, 8.358], [5.85, 9.668, 9.643], [7.973, 2.002, 4.525], [2.47, 2.76, 5.525], [0.165, 3.78, 6.984], [5.06, 2.056, 3.84], [6.348, 7.73, 1.632], [8.852, 5.393, 4.799], [2.732, 0.294, 3.218], [0.057, 7.032, 0.084], [3.212, 3.77, 0.381], [0.431, 1.715, 3.708], [5.412, 0.4, 2.096]], "Si": [[2.785, 9.667, 0.268], [0.144, 5.788, 4.39]]}}, "run_times": ["a learned potential's quench at 7 K/ps in LAMMPS, 4 melts to a run, 4 runs (399 atoms): 2,987 to 3,043 s each on 4 vCPUs (Intel Xeon).", "a learned potential's quench of 6 small cells in LAMMPS (81 atoms): 216 s on 4 vCPUs (AMD EPYC).", "r²SCAN relaxation, 6 runs (78 to 81 atoms): 21 to 95 s each on 16 vCPUs (AMD EPYC, Intel Xeon).", "r²SCAN single point, 6 runs (78 to 81 atoms): 9 to 14 s each on 16 vCPUs (Intel Xeon).", "HSE06 single point, 6 runs (78 to 81 atoms): 18 to 53 s each on 16 vCPUs (Intel Xeon)."]}